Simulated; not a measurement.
{"formula": "MgAgP", "space_group": "P6_3/mmc", "property": "Bader charges", "method": {"name": "r²SCAN, with Bader's analysis of the density", "program": "our DFT code", "known_error": "In our tests on over 100 crystals, our DFT code's and VASP's mean charges of an element differed by 0.01 e in the median, and by about 0.3 e at most, in perchlorates, where our DFT code's match a calculation with all the electrons."}, "notes": ["A Bader charge is not an oxidation state: in a salt it's usually smaller, and in an alloy it also counts how the atoms share the space.", "Our own script averages the atoms' charges, and gives any maximum of the density on a bond between two like atoms of a non-metal or metalloid to those atoms.", "Electrons between the atoms, as in an electride, count as an atom's unless the density has a maximum there."], "caution": "The crystal's structure or ground state is in some doubt; see the notes after the results.", "structure": {"cell": {"a": 4.246, "c": 6.95}, "sites": [["Mg", "2a", 0, 0, 0], ["Ag", "2c", "1/3", "2/3", 0.25], ["P", "2d", "1/3", "2/3", 0.75]], "relaxed_in": "r²SCAN", "starting_structure": "a guess, made by putting other elements into another crystal's structure, and relaxing or resizing it with learned potentials"}, "values": {"mean_charges_e": {"Mg": 1.67, "Ag": -0.34, "P": -1.34}, "mean_basin_volumes_Å3": {"Mg": 6.5, "Ag": 21.4, "P": 26.3}}, "ground_state": {"method": "r²SCAN", "program": "our DFT code", "energy_above_hull_meV_per_atom": 284, "magnetic_order": "none"}, "notes_on_the_results": {"notes": ["The remaining notes are on the crystal's structure and ground state.", "Another structure of this formula, one built by analogy with a form of MgCuP, in space group Pnma, lies 160 meV per atom below the crystal.", "The ground state's bands, in r²SCAN, touch or overlap only slightly, and that functional can close a real gap."]}, "run_times": {"this_property": ["Our DFT code, r²SCAN single point with Bader charges (6 atoms, 1,008 k-points): 9 s on 4 vCPUs (Intel Xeon)."]}}